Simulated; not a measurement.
{"material": "P6/mmm YCu₅(10-10) on R-3c CaCO₃(10-14)", "family": "metals on semiconductors and insulators", "design": {"substrate": "CaCO3", "film": "YCu5", "fit": 1}, "method": "One abrupt interface between two stoichiometric slabs in vacuum, at 0 K, with the film strained to the substrate. Each crystal was relaxed beforehand in r²SCAN+rVV10 in VASP. The learned potential PET-MAD ranked its faces and endings, and with D3 chose the arrangement, and but for a ferromagnet set the film's thinning and inner displacements and each slab's far face, which DFT holds as they are. r²SCAN+rVV10 in our DFT code (PAW, 480 eV, dipole correction) relaxed up to 6 Å on each side of the interface, and the same atoms of each slab alone, for up to three pairs of endings. The values are those of the pair with the highest work of separation less what its two cuts cost in the potential. Band edges are those of the unstrained bulk crystals in HSE06, plus any spin–orbit shift from r²SCAN in VASP, lined up by the atoms' potentials in each slab's middle, and followed to the interface along any field there.", "check_against_measurements": {"summary": "The barriers were compared with published measurements on 249 pairs, whatever face was measured and with a pair's two barriers related by its measured gap, and were 0.45 eV off for electrons and 0.53 for holes (root mean square), with the largest misses on wide gaps. Their differences between two substrates under one metal beat predicting none, though for electrons only narrowly without the gaps of over 5 eV, but those between two metals on one substrate didn't: they were 0.44 eV off against 0.38, though 70% of those measured at 0.2 eV or more had the right sign. The works were compared with those of 62 pairs, mostly from liquid drops on ceramics or glass and then raised by 28% (the median by which the solid metals' calculated surface energies exceed their liquids' measured surface tensions), and were 0.76 J/m² too high on average, most of all on nitrides, SiC and diamond, and their differences were worse than predicting none (1.04 against 0.54 J/m²). The dipole is unchecked. Where two metals' barriers were calculated to differ by 0.65 eV or more, the measured difference was typically a third of that, so a ranking of metals is the calculation's, and may not hold in real contacts. The 25 electron barriers that were calculated at 0.6 eV or less, with 1.5 eV or more for holes, were 0.5 eV too low on average. About a fifth of the library was added after this comparison: most of its magnets, ordered alloys and semimetals, every crystal of over 24 atoms, and those with Pr, Nd or a noble gas. Eleven electron barriers with those metals, seven of them Cr's, were then 0.77 eV off, or 0.43 without Cr on BN, which was 2.2 eV too low. Three more were stopped unfinished.", "properties": {"electron barrier": {"bar": "missed, with an error in a change of substrate of 0.63 eV, against a bar of 0.40 and 1.31 for predicting no change", "least_change_taken_as_resolved": "0.65 eV"}, "hole barrier": {"bar": "missed, with an error in a change of substrate of 0.80 eV, against a bar of 0.40 and 1.71 for predicting no change", "least_change_taken_as_resolved": "0.8 eV"}}, "failed": {"a barrier's change between two metals on one substrate": "an error of 0.44 eV, against a bar of 0.40 and 0.38 for predicting no change", "work of separation": "an error in a change of 1.04 J/m², against a bar of 0.45 and 0.54 for predicting no change"}}, "known_limit": "Against measurements of liquid metals on crystals with a gap, this method's works of separation did worse than predicting no change. They are those of ideal, clean faces, and can be many times the measured ones, above all on diamond, SiC and nitrides. Where a line on other endings gives only their values, their warnings weren't printed. Such an ending may have a field, charge in its bands, next to no gap or rearranged atoms, as about half of those in a test of junctions did. Our DFT code often warns that a k-mesh, which is shifted off Γ, lacks the crystal's symmetry. For 107 bulk crystals with that warning, the HSE06 gaps were within 0.1 eV of VASP's. Its effect on the slabs is untested.", "warnings": ["Nothing tests whether the two crystals would react, or whether this interface could be grown. Other faces, endings or oxygen contents can give very different values."], "substrate": {"formula": "CaCO3", "space_group": "R-3c", "lattice_lengths_A": [5.006, 5.006, 16.782], "face": "(10-14)", "cells_in_the_ending": 1, "outer_planes_before_relaxing": "O₂, Ca₂C₂O₂ at 0.8 Å, O₂ at 1.6 Å", "hse06_gap_eV": 7.13, "spin_orbit_coupling_included": false, "bare_ionisation_energy_eV": 7.49, "bare_electron_affinity_eV": 0.36}, "film": {"formula": "YCu5", "space_group": "P6/mmm", "lattice_lengths_A": [4.995, 4.995, 4.01], "face": "(10-10)", "cells_in_the_ending": 1, "outer_planes_before_relaxing": "YCu, Cu at 1.4 Å, Cu₂ at 2.2 Å, Cu at 2.9 Å", "bare_work_function_eV": 3.37}, "fit": "2 cells of YCu₅(10-10) on 1 of CaCO₃(10-14), with [1-210] along [1-210], in 40.3 Å² and 96 atoms; the film is strained by +0.3% and +0.2% in the plane and −0.1% along its normal", "values": {"electron_barrier_eV": 2.7, "hole_barrier_eV": 4.43, "work_of_separation_J_per_m2": 1.29, "shortest_distance_across_A": 2.29, "interface_dipole_eV": 0.31}, "standard_errors": {}, "definitions": {"electron_barrier_eV": "The substrate's conduction edge less the Fermi level.", "hole_barrier_eV": "The Fermi level less the substrate's valence edge.", "work_of_separation_J_per_m2": "The energy to part the interface into two relaxed slabs, with the film still strained.", "shortest_distance_across_A": "The shortest distance between an atom of the substrate and one of the film.", "interface_dipole_eV": "How far joining raises the film's levels against the substrate's, from where a common vacuum level puts them."}, "search": ["the learned potential PET-MAD, with D3's dispersion, relaxed 32 placings of 2 pairs of endings, and has a work of separation of 1.44 J/m² for this one", "CaCO₃ ends, before relaxing and in one cell of its face, in O₂, Ca₂C₂O₂ at 0.8 Å, O₂ at 1.6 Å", "YCu₅ ends, before relaxing and in one cell of its face, in YCu, Cu at 1.4 Å, Cu₂ at 2.2 Å, Cu at 2.9 Å"], "other_endings": ["in the same DFT with YCu₅ ending in Cu, Cu₂ at 0.7 Å, Cu at 1.4 Å, YCu at 2.9 Å, which ranks 0.49 J/m² behind: electron barrier 3.56 eV, hole barrier 3.57 eV, dipole +0.45 eV and work of separation 0.81 J/m²"], "bonding": "shortest distance across 2.29 Å (Y–O, the film's atom first); contacts within 1.17 times their covalent radii and 0.7 Å of both atoms' shortest: Y–O 5.0 per nm² at 2.29 Å, Cu–Ca 5.0 per nm² at 3.14 Å", "structure": {"cell_A": [[5.006, 0.0, 0.0], [0.0, 8.044, 0.0], [0.0, 0.0, 43.2]], "symbols": "O O Ca Ca C C O O O O O O Ca Ca C C O O O O O O Ca Ca C C O O O O O O Ca Ca C C O O O O O O Ca Ca C C O O O O O O Ca Ca C C O O O O Cu Cu Cu Cu Y Cu Cu Cu Cu Cu Y Cu Cu Cu Cu Cu Y Cu Cu Cu Cu Cu Y Cu Cu Cu Cu Cu Y Cu Cu Cu Cu Cu Y Cu", "substrate_atoms": 60, "positions_from_the_learned_potential_A": [[4.18, 1.81, 6.56], [0.81, 5.83, 6.57], [2.48, 4.45, 7.32], [2.52, 0.43, 7.31], [0.02, 6.56, 7.24], [4.97, 2.53, 7.24], [3.74, 6.44, 7.14], [1.25, 2.42, 7.14], [0.5, 7.47, 8.03], [4.49, 3.44, 8.04], [1.89, 4.85, 9.51], [3.11, 0.83, 9.51], [0.0, 7.7, 10.29], [5.0, 3.68, 10.29], [2.49, 1.65, 10.29], [2.51, 5.67, 10.29], [1.21, 1.68, 10.3], [3.79, 5.7, 10.3], [3.16, 2.43, 11.06], [1.84, 6.45, 11.06], [4.36, 7.95, 12.53], [0.65, 3.93, 12.53], [2.5, 2.72, 13.31], [2.5, 6.74, 13.31], [0.0, 4.73, 13.31], [0.0, 0.71, 13.31], [3.72, 4.73, 13.31], [1.29, 0.71, 13.31], [0.65, 5.53, 14.09], [4.36, 1.51, 14.09], [1.86, 3.02, 15.55], [3.15, 7.04, 15.55], [0.0, 5.84, 16.33], [0.0, 1.81, 16.33], [2.5, 7.85, 16.33], [2.5, 3.82, 16.33], [1.21, 7.85, 16.33], [3.79, 3.82, 16.33], [3.15, 0.61, 17.1], [1.86, 4.63, 17.1], [4.36, 6.12, 18.61], [0.65, 2.1, 18.61], [2.52, 0.86, 19.3], [2.49, 4.88, 19.3], [0.0, 2.88, 19.39], [5.01, 6.91, 19.39], [3.72, 2.89, 19.39], [1.29, 6.91, 19.4], [0.64, 3.68, 20.18], [4.36, 7.7, 20.18], [1.84, 1.18, 21.59], [3.17, 5.2, 21.59], [5.0, 3.95, 22.39], [0.01, 7.98, 22.39], [2.47, 5.98, 22.31], [2.54, 1.96, 22.31], [1.19, 5.95, 22.3], [3.82, 1.93, 22.3], [3.05, 6.84, 23.1], [1.95, 2.81, 23.1], [2.51, 6.75, 36.64], [3.71, 0.72, 35.95], [1.31, 0.72, 35.95], [0.01, 6.75, 35.47], [2.51, 6.75, 33.93], [0.01, 0.72, 33.9], [0.01, 6.75, 32.46], [1.26, 0.72, 31.77], [3.76, 0.72, 31.77], [2.51, 6.75, 31.05], [0.01, 6.75, 29.62], [2.52, 0.72, 29.64], [2.51, 6.75, 28.21], [3.74, 0.71, 27.47], [1.27, 0.73, 27.51], [0.04, 6.74, 26.77], [2.57, 6.8, 25.32], [0.06, 0.69, 25.42], [2.51, 2.73, 36.64], [3.71, 4.74, 35.95], [1.31, 4.74, 35.95], [0.01, 2.73, 35.47], [2.51, 2.73, 33.93], [0.01, 4.74, 33.9], [0.01, 2.73, 32.46], [1.26, 4.74, 31.77], [3.76, 4.74, 31.77], [2.51, 2.73, 31.05], [0.01, 2.73, 29.62], [2.5, 4.74, 29.64], [2.52, 2.73, 28.21], [3.75, 4.75, 27.51], [1.28, 4.74, 27.46], [4.99, 2.72, 26.77], [2.45, 2.77, 25.32], [4.94, 4.71, 25.42]], "relaxed_positions_A": [[4.18, 1.81, 6.56], [0.81, 5.83, 6.57], [2.48, 4.45, 7.32], [2.52, 0.43, 7.31], [0.02, 6.56, 7.24], [4.97, 2.53, 7.24], [3.74, 6.44, 7.14], [1.25, 2.42, 7.14], [0.5, 7.47, 8.03], [4.49, 3.44, 8.04], [1.89, 4.85, 9.51], [3.11, 0.83, 9.51], [0.0, 7.7, 10.29], [5.0, 3.68, 10.29], [2.49, 1.65, 10.29], [2.51, 5.67, 10.29], [1.21, 1.68, 10.3], [3.79, 5.7, 10.3], [3.16, 2.43, 11.06], [1.84, 6.45, 11.06], [4.36, 7.95, 12.53], [0.65, 3.93, 12.53], [2.5, 2.72, 13.31], [2.5, 6.74, 13.31], [0.0, 4.73, 13.31], [0.0, 0.71, 13.31], [3.72, 4.73, 13.31], [1.29, 0.71, 13.31], [0.65, 5.53, 14.09], [4.36, 1.51, 14.09], [1.86, 3.02, 15.55], [3.15, 7.04, 15.55], [0.0, 5.84, 16.33], [0.0, 1.81, 16.33], [2.5, 7.85, 16.33], [2.5, 3.82, 16.33], [1.21, 7.85, 16.33], [3.79, 3.82, 16.33], [3.15, 0.61, 17.1], [1.86, 4.63, 17.1], [4.35, 6.11, 18.57], [0.65, 2.09, 18.57], [2.53, 0.89, 19.34], [2.48, 4.91, 19.34], [-0.0, 2.89, 19.33], [5.01, 6.91, 19.33], [3.72, 2.92, 19.29], [1.29, 6.94, 19.29], [0.64, 3.67, 20.14], [4.37, 7.69, 20.14], [1.74, 1.23, 21.58], [3.27, 5.25, 21.58], [5.01, 3.89, 22.39], [-0.0, 7.91, 22.39], [2.46, 5.99, 22.23], [2.55, 1.97, 22.23], [1.2, 5.89, 22.07], [3.82, 1.87, 22.07], [2.92, 6.88, 23.06], [2.09, 2.86, 23.06], [2.5, 6.75, 36.68], [3.71, 0.72, 35.99], [1.3, 0.72, 35.99], [0.0, 6.75, 35.51], [2.51, 6.75, 33.97], [0.0, 0.72, 33.94], [0.0, 6.75, 32.51], [1.26, 0.72, 31.81], [3.76, 0.72, 31.81], [2.51, 6.75, 31.09], [-0.0, 6.79, 29.63], [2.51, 0.73, 29.67], [2.5, 6.76, 28.21], [3.74, 0.72, 27.49], [1.28, 0.74, 27.51], [0.04, 6.75, 26.78], [2.57, 6.83, 25.32], [0.03, 0.72, 25.42], [2.5, 2.73, 36.68], [3.71, 4.74, 35.99], [1.3, 4.74, 35.99], [0.0, 2.73, 35.51], [2.51, 2.73, 33.97], [0.0, 4.74, 33.94], [0.0, 2.73, 32.51], [1.26, 4.74, 31.81], [3.76, 4.74, 31.81], [2.51, 2.73, 31.09], [0.01, 2.77, 29.63], [2.5, 4.75, 29.67], [2.52, 2.74, 28.21], [3.74, 4.77, 27.51], [1.28, 4.74, 27.49], [4.97, 2.73, 26.78], [2.44, 2.81, 25.32], [4.98, 4.74, 25.42]], "largest_force_eV_per_A": 0.054}, "run_times": ["structure search with the learned potential PET-MAD and D3 (96 atoms): 330 s on 16 vCPUs (AMD EPYC).", "r²SCAN+rVV10 potentials and edges of a bulk crystal in our DFT code (10 atoms): 12 s on 16 vCPUs (Intel Xeon).", "HSE06 band edges of a bulk crystal in our DFT code (10 atoms): 6 s on 16 vCPUs (AMD EPYC).", "r²SCAN+rVV10 relaxation of a slab in our DFT code, 5 runs (36 to 96 atoms): 30 to 540 s each on 16 vCPUs (AMD EPYC, Intel Xeon).", "r²SCAN+rVV10 single point of a slab in our DFT code, 5 runs (36 to 96 atoms): 30 to 152 s each on 16 vCPUs (AMD EPYC)."]}